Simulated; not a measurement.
{"formula": "Gd5Sn3O", "space_group": "P6_3/mcm", "property": "orbital make-up of the electronic states", "method": {"name": "r²SCAN, with Löwdin's projections of the states", "program": "our DFT code", "known_error": "In our tests on 61 crystals, our DFT code and VASP agreed within 0.05 eV on a centre and 1 point on a share nine times in ten, but another choice of orbitals often changes a share by 10 to 60% of itself, and typically moves a centre by 0.1 eV, or by 0.3 for an early metal's d and 0.7 for a metal's p."}, "notes": ["Our DFT code projects the states on free atoms' orbitals, made orthogonal by Löwdin's method, and our own script averages over energy, so counts and shares are approximate.", "A shell's centre is the mean energy of the middle 80% of its filled states, over all its element's atoms, and its marks are the means around their 10% and 90% points. Its count includes its share of the bonds, so a formally empty shell has one too.", "What a shell has below the lowest energy that is counted, as in the 2s bands of N, O and F, is left out, so its count can be short.", "r²SCAN puts Gd's filled 4f states about 3 eV too high, and its empty ones too low.", "Energies are from the Fermi level, and states are counted down to −12 eV, or −17 for Sn 5s. A shell may have gaps between its marks, so its centre is a mean and needn't be a level. Weight in a distant band can pull a mark far out, and the centre too.", "Densities of states are of both spins, and are converged to about 5%, except beside narrow peaks and in dips. Those at the Fermi level are averaged over about 0.1 eV, so beside a steep edge they take in its tail.", "The rest of the states lies in shells that aren't named, such as most elements' outer s, or in no orbital, as between the atoms. Most metals' empty p shells aren't projected on, so their neighbours' counts and shares take in part of that weight.", "The d shell of Gd is wide enough to take in part of the neighbours' states, so its weight in the filled states and at the Fermi level can be too high.", "These states are calculated without spin–orbit coupling, which would split Gd 4f and Sn 5p.", "The remaining notes are on the crystal's structure and ground state.", "r²SCAN can choose the wrong magnetic order in a metal."], "caution": "The crystal's structure or ground state is in some doubt; see the notes after the results.", "structure": {"cell": {"a": 9.02, "c": 6.412}, "sites": [["Gd", "4d", "1/3", "2/3", 0], ["Gd", "6g", 0.2238, 0, 0.25], ["Sn", "6g", 0.6018, 0, 0.25], ["O", "2b", 0, 0, 0]], "relaxed_in": "r²SCAN", "starting_structure": "a guess, made by putting other elements into a known structure and scaling its cell"}, "values": {"filled_shells": {"Gd 5d": {"electrons_per_atom": 2.0, "centre_eV": -2.15, "lower_mark_eV": -6.4, "upper_mark_eV": -0.4}, "Gd 4f": {"electrons_per_atom": 7.0, "centre_eV": -5.54, "lower_mark_eV": -5.8, "upper_mark_eV": -5.3}, "Sn 5s": {"electrons_per_atom": 1.3, "centre_eV": -7.27, "lower_mark_eV": -8.1, "upper_mark_eV": -5.2}, "Sn 5p": {"electrons_per_atom": 3.0, "centre_eV": -1.85, "lower_mark_eV": -3.4, "upper_mark_eV": -0.7}, "O 2p": {"electrons_per_atom": 4.9, "centre_eV": -5.06, "lower_mark_eV": -5.8, "upper_mark_eV": -4.0}}, "states_at_the_fermi_level_per_eV_per_atom": 0.32, "mean_states_per_eV_per_atom_in_ranges_from_the_fermi_level": {"−1.5 to 0 eV": 0.65, "−0.3 to 0 eV": 0.29, "0 to 0.3 eV": 0.34, "0 to 1.5 eV": 1.61}, "shares_at_the_fermi_level_percent": {"Gd 5d": 80, "Sn 5p": 11, "Gd 4f": 3, "O 2p": 1, "the rest": 4}, "states_at_the_fermi_level_per_eV_per_atom_of_its_element": {"Gd 5d": 0.46, "Gd 4f": 0.019, "Sn 5s": 0.004, "Sn 5p": 0.11, "O 2p": 0.04}}, "ground_state": {"method": "r²SCAN", "program": "our DFT code", "energy_above_hull_meV_per_atom": 47, "magnetic_order": "antiferromagnetic", "kind_of_order_is_decided_in_this_method": false}, "notes_on_the_results": {"notes": ["Within 1.5 eV of the Fermi level the density of states, per eV and atom and averaged over about 0.1 eV, is highest (7.68) at +1.45 eV. Within 1.5 eV of the Fermi level it is lowest (0.28) at −0.20 eV.", "The remaining notes are on the crystal's structure and ground state.", "The crystal lies 47 meV per atom above another structure of this formula, one built by analogy with a form of Ce₅Pb₃O, in space group I4/mcm.", "The magnetic order is undecided, since the lowest states are too close to rank with confidence.", "In its magnetic order, a distortion strains the crystal by up to 0.3% and shifts atoms by up to 0.03 Å, which is averaged out in the structure that is given."]}, "run_times": {"this_property": ["Our DFT code, r²SCAN single point with density of states (36 atoms, 72 k-points, 400-point k-mesh for the density of states, spin-polarised): 22 min on 16 vCPUs (Intel Xeon)."]}}